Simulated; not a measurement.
{"property": "how strain changes a point defect's energies", "host": "germanium", "formula": "Ge", "defect": "C on a site of Ge paired with an interstitial O", "symbol": "C_Ge–O_i", "method": "Plane-wave PAW DFT, in a supercell of 256 sites with one k-point away from Γ, Gaussian smearing of 0.01 eV and no symmetry, at 0 K and without vibrations, dispersion or spin–orbit coupling. Each charge starts from its own lowest site, structure and spin, which a search of many sites, rebonded shapes and random moves had found in r²SCAN and HSE06, without strain and with an older build. HSE06 relaxed the atoms to 0.005 eV/Å without strain, and to 0.01 at each strain of the series. DD-r²SCAN and r²SCAN each moved the atoms again, without strain. Each method has its own lattice and elastic constants, and its cutoff's middle is 510 eV in HSE06, 570 eV in DD-r²SCAN and 570 eV in r²SCAN. DD-r²SCAN is a dielectric-dependent global hybrid on r²SCAN, whose 5.8% of exact exchange is the inverse of r²SCAN's optical permittivity. Each relaxed cell was searched for lower electronic states. A strained one starts from the unstrained structure and magnetic order, so another form may come lower under strain. Dipoles come from the stress less the perfect supercell's, averaged over the defect's own symmetry.", "known_error": "Against measurements, and as a share of their mean size, HSE06 missed the volumes of 12 dopants in Si, Ge, GaAs and diamond by 20% on average, the pressure shifts of 16 levels in Si, Ge, GaAs and InP by 19%, and the traceless dipoles of 6 defects in Si and diamond by 26%, with every clear sign right. Most of those levels' shifts are largely the band's own. No other host was checked, and so no oxide or nitride.", "definitions": "Strain and stress are positive in tension. The conventional cell's a lies along x and its b in the plane of x and y, and tensors are listed as xx, yy, zz, yz, xz and xy. The elastic dipole is minus the formation energy's slope in the strain, with the atoms' chemical potentials fixed. The relaxation volume is that energy's slope in the pressure, where 1 Å³ is 6.24 meV/GPa. It's the crystal's change of volume at a fixed number of sites. An atom's listed neighbours are only its nearest, and may leave out bonds that are over about a tenth longer. Germanium's gap and conduction edge are taken at L, as in the real crystal, though a method can put Γ lower. Under biaxial strain the crystal is a film on the named plane with a free face, and under uniaxial stress a bar along the named direction with free sides, both by linear elasticity. Slopes are for the printed orientation under each equivalent plane or direction. The series takes at each sign the one that lowers the energy most, as if the defect could turn.", "notes": ["In this host relaxation volumes, and the slopes that follow from them, depend on the supercell's size. In r²SCAN a larger supercell changed 9 of 13 tested states' relaxation volumes in this host by 12 to 36%."], "host_crystal": {"space_group": "Fd-3m", "a_b_c_Å": {"HSE06": [5.686, 5.686, 5.686], "DD-r²SCAN": [5.667, 5.667, 5.667], "r²SCAN": [5.676, 5.676, 5.676]}, "volume_per_atom_Å3": {"HSE06": 22.98, "DD-r²SCAN": 22.75, "r²SCAN": 22.86}, "bulk_modulus_GPa": {"HSE06": 72, "DD-r²SCAN": 74, "r²SCAN": 72}, "elastic_constants_in_HSE06_GPa": {"C11": 128, "C12": 44, "C44": 68}, "band_gap_eV": {"HSE06": 0.74, "DD-r²SCAN": 0.67, "r²SCAN": 0.43}, "gap_under_pressure_meV_per_GPa": {"HSE06": 51.2, "DD-r²SCAN": 48.4, "r²SCAN": 46.5}}, "states": [{"charge": 0, "net_spin_μB": 0, "structure_in_HSE06": {"point_group_within_0.04_Å": "m", "in_words": "One C has 4 Ge at 2.04 to 2.11 Å, and lies 0.21 Å from a site of Ge, which in the perfect crystal has 4 neighbours at a mean 2.46 Å. One O lies between the sites, with 2 Ge at 1.75 to 1.78 Å. The host's other largest moves are Ge by 0.62 Å, Ge by 0.41 Å, Ge by 0.40 Å and Ge by 0.40 Å.", "nearest_atoms_Å": ["O -0.98 -0.98 0.01", "C 0.98 0.98 -0.01", "Ge -0.14 -0.14 1.29", "Ge -2.21 -2.21 -0.36", "Ge 2.17 2.17 1.16", "Ge 2.06 -0.34 -1.25", "Ge -0.34 2.06 -1.25"]}, "Bader_charges_and_volumes_in_HSE06": "C -1.32 e and 15.3 Å³; O -1.33 e and 15.3 Å³", "elastic_dipole_eV": {"HSE06": [-6.3, -6.3, -7.9, 3.5, 3.5, 3.9], "DD-r²SCAN": [-5.9, -5.9, -7.5, 3.5, 3.5, 3.9], "r²SCAN": [-5.8, -5.8, -7.3, 3.4, 3.4, 3.8]}, "relaxation_volume_Å3": {"HSE06": -15.2, "DD-r²SCAN": -14.1, "r²SCAN": -14.0}, "slopes_of_the_formation_energy": {"meV_per_%_of_biaxial_strain": {"(0 0 1)": {"HSE06": 71, "DD-r²SCAN": 66, "r²SCAN": 64}, "(0 1 0), (1 0 0)": {"HSE06": 98, "DD-r²SCAN": 93, "r²SCAN": 91}}, "meV_per_%_of_strain_under_uniaxial_stress": {"[1 1 0]": {"HSE06": -5, "DD-r²SCAN": -7, "r²SCAN": -7}, "[1 -1 0]": {"HSE06": 74, "DD-r²SCAN": 72, "r²SCAN": 70}, "[1 0 -1], [0 1 -1]": {"HSE06": 84, "DD-r²SCAN": 82, "r²SCAN": 79}, "[0 1 1], [1 0 1]": {"HSE06": 12, "DD-r²SCAN": 10, "r²SCAN": 10}}}}], "agreement_of_the_methods": "Each of the defect's volumes and slopes has 3 methods. Of the 6 that aren't close to zero, they agree on every sign, and their range is a median 8% of the largest size.", "series_in_HSE06": {"hydrostatic_pressure": {"volume_change_%": [-1.5, 0.0, 1.5], "pressure_GPa": [1.12, 0.0, -1.04], "band_gap_eV": [0.796, 0.74, 0.686], "charge_0": {"change_in_formation_energy_meV": [-105, 0, 100], "mean_distance_from_C_to_its_4_nearest_Ge_Å": [2.068, 2.079, 2.089], "mean_distance_from_O_to_its_2_nearest_Ge_Å": [1.763, 1.764, 1.765]}}, "biaxial_strain_on_(0 0 1)_unless_another_is_named": {"strain_%": [-2.0, -1.0, 0.0, 1.0, 2.0], "stress_GPa": [-3.05, -1.47, 0.0, 1.36, 2.62], "volume_change_per_unit_strain": 1.3, "band_gap_eV": [0.714, 0.735, 0.74, 0.598, 0.45], "charge_0": {"plane": ["(0 1 0)", "(0 1 0)", null, "(0 0 1)", "(0 0 1)"], "change_in_formation_energy_meV": [-214, -102, 0, 69, 134], "mean_distance_from_C_to_its_4_nearest_Ge_Å": [2.06, 2.069, 2.079, 2.087, 2.096], "mean_distance_from_O_to_its_2_nearest_Ge_Å": [1.764, 1.764, 1.764, 1.766, 1.768]}}, "uniaxial_stress_along_[1 1 0]_unless_another_is_named": {"strain_%": [-1.0, 0.0, 1.0], "stress_GPa": [-1.42, 0.0, 1.35], "volume_change_per_unit_strain": 0.64, "band_gap_eV": [0.639, 0.74, 0.615], "charge_0": {"direction": ["[1 0 -1]", null, "[1 1 0]"], "change_in_formation_energy_meV": [-86, 0, -5], "mean_distance_from_C_to_its_4_nearest_Ge_Å": [2.075, 2.079, 2.082], "mean_distance_from_O_to_its_2_nearest_Ge_Å": [1.764, 1.764, 1.766]}}}, "run_times": ["HSE06 relaxation and search for lower states of the perfect supercell, in the DFT code (256 atoms): 115 s on one H200.", "HSE06 relaxation and search for lower states, in the DFT code (257 atoms): 134 s on one H200.", "HSE06 relaxations and searches for lower states under strain of the perfect supercell, in the DFT code, 2 runs (256 atoms): 223 to 445 s each on one H100.", "HSE06 relaxations and searches for lower states under strain of the perfect supercell, in the DFT code, 3 runs (256 atoms): 219 to 415 s each on one H200.", "HSE06 relaxations and searches for lower states under strain, in the DFT code (257 atoms): 979 s on one H200.", "DD-r²SCAN relaxation and search for lower states of the perfect supercell, in the DFT code (256 atoms): 132 s on one H200.", "DD-r²SCAN relaxation and search for lower states, in the DFT code (257 atoms): 147 s on one H200.", "r²SCAN relaxation and search for lower states of the perfect supercell, in the DFT code (256 atoms): 295 s on 32 vCPUs (AMD EPYC).", "r²SCAN relaxation and search for lower states, in the DFT code (257 atoms): 684 s on 32 vCPUs (AMD EPYC)."]}